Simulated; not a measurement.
{"material": "Fm-3m TbAs(100) on R-3m Ba₃As₂O₈(0001)", "family": "metals on semiconductors and insulators", "design": {"substrate": "Ba3As2O8", "film": "TbAs", "fit": 1}, "method": "One abrupt interface between two stoichiometric slabs in vacuum, at 0 K, with the film strained to the substrate. Indices are on the axes of each space group's standard setting. Each crystal was relaxed beforehand in r²SCAN+rVV10 in VASP. The learned potential PET-MAD ranked its faces and endings, and with D3 chose the arrangement, and but for magnetic metals and some other magnets set the film's thinning and inner displacements and each slab's far face, which DFT holds as they are. r²SCAN+rVV10 in our DFT code (PAW, 480 eV, dipole correction) relaxed up to 6 Å on each side of the interface, and the same atoms of each slab alone, for up to three pairs of endings. The values are those of the pair with the highest work of separation less the cost of its two cuts, which is the potential's less what the bare slabs gain in DFT. Band edges are those of the unstrained bulk crystals in HSE06, plus any spin–orbit shift from r²SCAN in VASP, lined up by the atoms' potentials in each slab's middle, and followed to the interface along any field there.", "check_against_measurements": {"summary": "The barriers were compared with published measurements on 249 pairs, whatever face was measured and with a pair's two barriers related by its measured gap, and were 0.45 eV off for electrons and 0.53 for holes (root mean square), with the largest misses on wide gaps. Their differences between two substrates under one metal beat predicting none, though for electrons only narrowly without the gaps of over 5 eV, but those between two metals on one substrate didn't: they were 0.44 eV off against 0.38, though 70% of those measured at 0.2 eV or more had the right sign. The works were compared with those of 62 pairs, mostly from liquid drops on ceramics or glass and then raised by 28% (the median by which the solid metals' calculated surface energies exceed their liquids' measured surface tensions), and were 0.76 J/m² too high on average, most of all on nitrides, SiC and diamond, and their differences were worse than predicting none (1.04 against 0.54 J/m²). The dipole is unchecked. Where two metals' barriers were calculated to differ by 0.65 eV or more, the measured difference was typically a third of that, so a ranking of metals is the calculation's, and may not hold in real contacts. The 25 electron barriers that were calculated at 0.6 eV or less, with 1.5 eV or more for holes, were 0.5 eV too low on average. About a fifth of the library was added after this comparison: most of its magnets, ordered alloys and semimetals, every crystal of over 24 atoms, and those with Pr, Nd or a noble gas. Eleven electron barriers with those metals, seven of them Cr's, were then 0.77 eV off, or 0.43 without Cr on BN, which was 2.2 eV too low. Three more were stopped unfinished.", "properties": {"electron barrier": {"bar": "missed, with an error in a change of substrate of 0.63 eV, against a bar of 0.40 and 1.31 for predicting no change", "least_change_taken_as_resolved": "0.65 eV"}, "hole barrier": {"bar": "missed, with an error in a change of substrate of 0.80 eV, against a bar of 0.40 and 1.71 for predicting no change", "least_change_taken_as_resolved": "0.8 eV"}}, "failed": {"a barrier's change between two metals on one substrate": "an error of 0.44 eV, against a bar of 0.40 and 0.38 for predicting no change", "work of separation": "an error in a change of 1.04 J/m², against a bar of 0.45 and 0.54 for predicting no change"}}, "known_limit": "Against measurements of liquid metals on crystals with a gap, this method's works of separation did worse than predicting no change. They are those of ideal, clean faces, and can be many times the measured ones, above all on diamond, SiC and nitrides. Where our DFT code holds a lanthanide's 4f shell in the core, it uses pslibrary's PAW files with an added f projector. That projector was set by agreement with VASP, so a repeat in VASP isn't wholly independent. Our DFT code often warns that a k-mesh, which is shifted off Γ, lacks the crystal's symmetry. For 107 bulk crystals with that warning, the HSE06 gaps were within 0.1 eV of VASP's. Its effect on the slabs is untested.", "warnings": ["The 4f electrons of Tb are held in the core, as for a trivalent atom, by pslibrary's PAW files with an added f projector that was set by agreement with VASP.", "Nothing tests how far the two crystals would react in time, or whether this interface could be grown. Other faces, endings or oxygen contents can give very different values."], "caution": "Some of these results are doubtful; see the notes after them.", "substrate": {"formula": "Ba3As2O8", "space_group": "R-3m", "lattice_lengths_A": [5.752, 5.752, 21.204], "face": "(0001)", "cells_in_the_ending": 1, "outer_planes_before_relaxing": "Ba, O₃ at 0.6 Å, As at 1.1 Å, BaO₂ at 2.7 Å", "on_the_relaxed_bare_face": "each element's outermost atom lies at a depth of 0.0 Å for Ba, 0.4 Å for O and 1.0 Å for As", "hse06_gap_eV": 6.27, "r2scan_rvv10_gap_without_spin_orbit_coupling_eV": 5.1, "spin_orbit_coupling_included": true, "bare_ionisation_energy_eV": 5.75, "bare_electron_affinity_eV": -0.52}, "film": {"formula": "TbAs", "space_group": "Fm-3m", "lattice_lengths_A": [5.824, 5.824, 5.824], "face": "(100)", "cells_in_the_ending": 1, "outer_planes_before_relaxing": "TbAs, TbAs at 2.9 Å", "on_the_relaxed_bare_face": "each element's outermost atom lies at a depth of 0.0 Å for As and 0.1 Å for Tb", "note": "The lattice lengths are the unstrained crystal's, and the bare levels the strained film's.", "bare_work_function_eV": 4.0}, "fit": "5 cells of TbAs(100) on 3 of Ba₃As₂O₈(0001), with [001] along [1-210], in 86.0 Å² and 157 atoms; the film is strained by +2.6% and −1.2% in the plane and +0.1% along its normal", "values": {"electron_barrier_eV": 1.91, "hole_barrier_eV": 4.36, "work_of_separation_J_per_m2": 0.5, "shortest_distance_across_A": 2.28, "interface_dipole_eV": 2.61}, "standard_errors": {}, "definitions": {"electron_barrier_eV": "The substrate's conduction edge less the Fermi level.", "hole_barrier_eV": "The Fermi level less the substrate's valence edge.", "work_of_separation_J_per_m2": "The energy to part the interface into two relaxed slabs, with the film still strained.", "shortest_distance_across_A": "The shortest distance between an atom of the substrate and one of the film.", "interface_dipole_eV": "How far joining raises the film's levels against the substrate's, from where a common vacuum level puts them."}, "search": ["the learned potential PET-MAD, with D3's dispersion, relaxed 32 placings, and has a work of separation of 0.56 J/m² for this one", "Ba₃As₂O₈ ends, before relaxing and in one cell of its face, in Ba, O₃ at 0.6 Å, As at 1.1 Å, BaO₂ at 2.7 Å", "TbAs ends, before relaxing and in one cell of its face, in TbAs, TbAs at 2.9 Å", "the potential has no spin, and was given Y in place of Tb"], "other_endings": [], "bonding": "shortest distance across 2.28 Å (Tb–O, the film's atom first); contacts within 1.17 times their covalent radii and 0.7 Å of both atoms' shortest: Tb–O 2.3 per nm² at 2.28–2.32 Å, As–Ba 3.5 per nm² at 3.38–3.66 Å, Tb–Ba 3.5 per nm² at 3.79–4.25 Å", "structure": {"cell_A": [[5.752, 0.0, 0.0], [-2.876, 14.944, 0.0], [0.0, 0.0, 44.8]], "symbols": "Ba O O O As O Ba O As O O O Ba Ba O O O As O Ba O As O O O Ba Ba O O O As O Ba O As O O O Ba Ba O O O As O Ba O As O O O Ba Ba O O O As O Ba O As O O O Ba Ba O O O As O Ba O As O O O Ba Ba O O O As O Ba O As O O O Ba Ba O O O As O Ba O As O O O Ba Ba O O O As O Ba O As O O O Ba Tb As Tb As Tb As Tb As Tb As Tb As Tb As Tb As Tb As Tb As Tb As Tb As Tb As Tb As Tb As Tb As Tb As Tb As Tb As Tb As", "substrate_atoms": 117, "positions_from_the_learned_potential_A": [[-2.87, 14.94, 6.73], [4.26, 2.44, 7.16], [1.51, 2.47, 7.16], [2.86, 0.08, 7.15], [2.88, 1.66, 7.76], [2.88, 14.94, 9.18], [0.0, 3.33, 9.24], [2.88, 1.65, 9.45], [-2.88, 14.94, 10.88], [1.49, 4.18, 11.43], [4.26, 4.18, 11.43], [-0.0, 1.6, 11.43], [2.88, 1.66, 12.0], [-0.0, 3.32, 13.65], [1.39, 0.8, 14.22], [4.36, 0.8, 14.22], [2.88, 3.38, 14.22], [5.75, 0.0, 14.8], [0.0, 3.32, 16.23], [2.88, 1.66, 16.36], [2.88, 4.98, 16.49], [-0.0, 3.32, 17.92], [4.36, 2.52, 18.5], [1.39, 2.52, 18.5], [0.0, 4.92, 18.5], [5.75, 0.0, 19.07], [2.88, 1.66, 20.72], [1.41, 4.1, 21.29], [4.39, 4.11, 21.27], [0.02, 1.7, 21.31], [0.02, 3.31, 21.85], [2.95, 1.64, 23.28], [0.1, 0.03, 23.48], [0.01, 3.3, 23.54], [2.92, 1.65, 24.97], [1.58, 0.78, 25.52], [4.33, 0.89, 25.58], [2.89, 3.22, 25.58], [-0.0, 3.33, 26.07], [2.88, 4.98, 6.73], [1.38, 7.43, 7.16], [-1.37, 7.45, 7.16], [-0.01, 5.06, 7.15], [0.0, 6.64, 7.76], [2.88, 4.98, 9.18], [2.88, 8.31, 9.24], [-0.0, 6.63, 9.45], [2.88, 4.98, 10.88], [-1.39, 9.16, 11.43], [1.39, 9.16, 11.43], [2.88, 6.58, 11.43], [-0.0, 6.64, 12.0], [2.88, 8.3, 13.65], [4.26, 5.78, 14.22], [1.49, 5.78, 14.22], [0.0, 8.36, 14.22], [2.88, 4.98, 14.8], [2.88, 8.3, 16.23], [0.0, 6.64, 16.36], [-0.0, 9.96, 16.49], [2.88, 8.3, 17.92], [1.49, 7.5, 18.5], [4.26, 7.5, 18.5], [2.88, 9.91, 18.5], [2.88, 4.98, 19.07], [0.0, 6.64, 20.72], [-1.5, 9.17, 21.38], [1.5, 9.18, 21.3], [2.87, 6.76, 21.38], [2.86, 8.36, 21.91], [-0.05, 6.73, 23.27], [2.93, 4.9, 23.47], [2.78, 8.5, 23.6], [0.04, 6.62, 24.96], [4.41, 5.85, 25.57], [1.4, 5.76, 25.47], [0.12, 8.19, 25.6], [2.91, 8.09, 26.12], [0.0, 9.96, 6.73], [-1.5, 12.41, 7.16], [1.51, 12.43, 7.16], [2.86, 10.04, 7.15], [2.88, 11.62, 7.76], [0.0, 9.96, 9.18], [0.0, 13.29, 9.24], [2.88, 11.61, 9.45], [0.0, 9.96, 10.88], [1.49, 14.14, 11.43], [-1.49, 14.14, 11.43], [0.0, 11.57, 11.43], [2.88, 11.62, 12.0], [0.0, 13.28, 13.65], [1.39, 10.76, 14.22], [-1.39, 10.76, 14.22], [2.88, 13.34, 14.22], [0.0, 9.96, 14.8], [0.0, 13.28, 16.23], [2.88, 11.62, 16.36], [2.88, 14.94, 16.49], [0.0, 13.28, 17.92], [-1.39, 12.48, 18.5], [1.39, 12.48, 18.5], [0.0, 14.89, 18.5], [0.0, 9.96, 19.07], [2.88, 11.62, 20.72], [1.39, 13.98, 21.47], [-1.4, 14.06, 21.21], [-0.03, 11.64, 21.35], [-0.08, 13.25, 21.9], [2.24, 12.32, 24.78], [0.04, 9.9, 23.57], [-0.39, 13.22, 23.56], [3.02, 11.59, 26.09], [1.83, 10.7, 26.96], [-1.49, 10.59, 25.61], [-2.1, 12.82, 27.11], [0.24, 13.47, 26.06], [-1.52, 10.24, 37.93], [1.36, 10.24, 38.07], [1.36, 10.24, 35.15], [-1.52, 10.24, 35.12], [-1.52, 10.27, 32.19], [4.28, 7.24, 32.29], [1.37, 10.3, 29.13], [-1.49, 10.13, 29.35], [1.35, 1.27, 37.93], [4.23, 1.27, 38.07], [4.23, 1.27, 35.15], [1.36, 1.27, 35.12], [1.33, 1.24, 32.2], [-1.59, 13.23, 32.24], [4.17, 1.28, 29.45], [1.29, 1.33, 29.26], [1.35, 13.23, 37.93], [-1.52, 13.23, 38.07], [-1.52, 13.23, 35.15], [1.36, 13.23, 35.12], [1.3, 13.19, 32.21], [1.36, 10.25, 32.22], [-1.72, 13.19, 29.28], [1.16, 13.3, 29.37], [1.35, 7.25, 37.93], [4.23, 7.25, 38.07], [4.23, 7.25, 35.15], [1.36, 7.25, 35.12], [1.41, 7.31, 32.22], [1.39, 4.27, 32.29], [4.35, 7.23, 29.52], [1.47, 7.25, 29.29], [4.23, 4.26, 37.93], [1.36, 4.26, 38.07], [1.36, 4.26, 35.15], [4.23, 4.26, 35.12], [4.27, 4.25, 32.23], [4.21, 1.27, 32.26], [1.46, 4.3, 29.52], [4.33, 4.25, 29.31]], "relaxed_positions_A": [[-2.87, 14.94, 6.73], [4.26, 2.44, 7.16], [1.51, 2.47, 7.16], [2.86, 0.08, 7.15], [2.88, 1.66, 7.76], [2.88, 14.94, 9.18], [0.0, 3.33, 9.24], [2.88, 1.65, 9.45], [-2.88, 14.94, 10.88], [1.49, 4.18, 11.43], [4.26, 4.18, 11.43], [0.0, 1.6, 11.43], [2.88, 1.66, 12.0], [0.0, 3.32, 13.65], [1.39, 0.8, 14.22], [4.36, 0.8, 14.22], [2.88, 3.38, 14.22], [5.75, 0.0, 14.8], [0.0, 3.32, 16.23], [2.88, 1.66, 16.36], [2.88, 4.98, 16.49], [0.0, 3.32, 17.92], [4.36, 2.52, 18.5], [1.39, 2.52, 18.5], [0.0, 4.92, 18.5], [5.75, 0.0, 19.07], [2.88, 1.66, 20.72], [1.4, 4.1, 21.26], [4.39, 4.1, 21.23], [0.02, 1.7, 21.28], [0.01, 3.3, 21.83], [2.94, 1.64, 23.24], [0.1, 0.0, 23.47], [-0.01, 3.31, 23.51], [2.92, 1.65, 24.94], [1.58, 0.79, 25.48], [4.33, 0.89, 25.53], [2.89, 3.22, 25.53], [0.01, 3.31, 26.08], [2.88, 4.98, 6.73], [1.38, 7.43, 7.16], [-1.37, 7.45, 7.16], [-0.01, 5.06, 7.15], [0.0, 6.64, 7.76], [2.88, 4.98, 9.18], [2.88, 8.31, 9.24], [-0.0, 6.63, 9.45], [2.88, 4.98, 10.88], [-1.39, 9.16, 11.43], [1.39, 9.16, 11.43], [2.88, 6.58, 11.43], [0.0, 6.64, 12.0], [2.88, 8.3, 13.65], [4.26, 5.78, 14.22], [1.49, 5.78, 14.22], [0.0, 8.36, 14.22], [2.88, 4.98, 14.8], [2.88, 8.3, 16.23], [0.0, 6.64, 16.36], [0.0, 9.96, 16.49], [2.88, 8.3, 17.92], [1.49, 7.5, 18.5], [4.26, 7.5, 18.5], [2.88, 9.91, 18.5], [2.88, 4.98, 19.07], [0.0, 6.64, 20.72], [-1.49, 9.17, 21.35], [1.51, 9.18, 21.27], [2.88, 6.75, 21.33], [2.87, 8.35, 21.88], [-0.04, 6.72, 23.23], [2.94, 4.91, 23.45], [2.79, 8.47, 23.56], [0.05, 6.62, 24.92], [4.41, 5.86, 25.51], [1.4, 5.74, 25.43], [0.14, 8.18, 25.55], [2.92, 8.1, 26.12], [0.0, 9.96, 6.73], [-1.5, 12.41, 7.16], [1.51, 12.43, 7.16], [2.86, 10.04, 7.15], [2.88, 11.62, 7.76], [0.0, 9.96, 9.18], [0.0, 13.29, 9.24], [2.88, 11.61, 9.45], [0.0, 9.96, 10.88], [1.49, 14.14, 11.43], [-1.49, 14.14, 11.43], [0.0, 11.57, 11.43], [2.88, 11.62, 12.0], [0.0, 13.28, 13.65], [1.39, 10.76, 14.22], [-1.39, 10.76, 14.22], [2.88, 13.34, 14.22], [0.0, 9.96, 14.8], [0.0, 13.28, 16.23], [2.88, 11.62, 16.36], [2.88, 14.94, 16.49], [0.0, 13.28, 17.92], [-1.39, 12.48, 18.5], [1.39, 12.48, 18.5], [0.0, 14.89, 18.5], [0.0, 9.96, 19.07], [2.88, 11.62, 20.72], [1.39, 13.99, 21.41], [-1.4, 14.05, 21.18], [-0.02, 11.64, 21.32], [-0.06, 13.25, 21.87], [2.27, 12.33, 24.72], [0.06, 9.9, 23.57], [-0.35, 13.24, 23.53], [3.03, 11.59, 26.05], [1.81, 10.72, 26.9], [-1.51, 10.57, 25.55], [-2.09, 12.83, 27.05], [0.28, 13.45, 26.07], [-1.53, 10.26, 37.94], [1.34, 10.26, 38.08], [1.34, 10.26, 35.15], [-1.53, 10.26, 35.12], [-1.54, 10.3, 32.18], [4.26, 7.27, 32.29], [1.35, 10.3, 29.13], [-1.51, 10.15, 29.29], [1.34, 1.3, 37.94], [4.22, 1.3, 38.08], [4.22, 1.3, 35.15], [1.34, 1.3, 35.12], [1.32, 1.26, 32.22], [-1.59, 13.25, 32.23], [4.16, 1.31, 29.47], [1.28, 1.35, 29.22], [1.34, 13.25, 37.94], [-1.53, 13.25, 38.08], [-1.53, 13.25, 35.15], [1.34, 13.25, 35.12], [1.29, 13.21, 32.21], [1.34, 10.27, 32.21], [-1.74, 13.24, 29.26], [1.15, 13.32, 29.34], [1.34, 7.28, 37.94], [4.22, 7.28, 38.08], [4.22, 7.27, 35.15], [1.34, 7.27, 35.12], [1.39, 7.33, 32.23], [1.38, 4.29, 32.28], [4.34, 7.25, 29.53], [1.45, 7.25, 29.26], [4.22, 4.29, 37.94], [1.34, 4.29, 38.08], [1.34, 4.29, 35.15], [4.22, 4.29, 35.12], [4.26, 4.28, 32.25], [4.2, 1.3, 32.26], [1.44, 4.32, 29.53], [4.31, 4.28, 29.29]], "largest_force_eV_per_A": 0.06}, "notes_on_the_results": {"warnings": ["TbAs has few states at its Fermi level, which its faces, strain or doping can therefore move, and it's calculated without spin–orbit coupling.", "The joined cell has rearranged, moving an atom of O in Ba₃As₂O₈ by 1.7 Å, and another search could end elsewhere."]}, "run_times": ["structure search with the learned potential PET-MAD and D3 (157 atoms): 372 s on 16 vCPUs (AMD EPYC).", "r²SCAN+rVV10 potentials and edges of a bulk crystal in our DFT code (13 atoms): 8 s on 16 vCPUs (AMD EPYC).", "HSE06 band edges of a bulk crystal in our DFT code (13 atoms): 15 s on 16 vCPUs (AMD EPYC).", "r²SCAN+rVV10 relaxation of a slab in our DFT code, 3 runs (40 to 157 atoms): 27 to 686 s each on 16 vCPUs (AMD EPYC, Intel Xeon).", "r²SCAN+rVV10 single point of a slab in our DFT code, 2 runs (117 to 157 atoms): 182 to 650 s each on 60 vCPUs (Intel Xeon).", "r²SCAN+rVV10 single point of a slab in our DFT code (40 atoms): 140 s on 16 vCPUs (Intel Xeon)."]}